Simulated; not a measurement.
{"title": "O dissolved in β-Ta, between its sites and at its vacancies", "series": ["Light impurities in β-Ta, at vacancies", "Light impurities in β-Ta, between the sites", "O in elemental metals, at vacancies", "O in elemental metals, between the sites"], "method": "Plane-wave PAW DFT in VASP 6.6.1, in a neutral periodic cell of the ideal crystal, of fixed size, with no spin–orbit coupling. The supercells have no spin, though PBEsol tested the guest's main structures for a moment. The learned potentials PET-OMat-S 1.0 and PET-MAD-S 1.6 proposed structures and shaped the optimiser's steps, and give none of the values. r²SCAN relaxed them with quicker settings: a coarse 2×2×2 k-mesh, a smearing of 0.2 eV, a cutoff of 400 eV, and softer PAW datasets, some with fewer semicore shells. Those also gave the guest's force constants, by central differences with the host held still. Its final energies are single points at 500 eV, with the recommended or harder datasets, on a 4×4×4 mesh in the coarse mesh's density (Harris's energy), extrapolated from a smearing of 0.1 eV to none. For those each structure was given any symmetry that it had within 0.1 Å, and stretched to those datasets' lattice, which was relaxed at 800 eV. r²SCAN+rVV10, PBEsol and RPBE gave single points at those structures on the coarse mesh, stretched to each one's own lattice (for r²SCAN+rVV10 only to first order, by the pressure), and take r²SCAN's correction for the mesh and its force constants. Each relaxed its own gases and elements.", "search": "Each potential relaxed the guest from starts all over the crystal and within 2.8 Å of each vacancy, and shook the lowest forms. r²SCAN screened the unlike low ones by single points, and relaxed the likeliest. A lower form can be missed, and the guest meets no other defect or guest. Twenty random cases were searched again, harder and from another seed but with the same potentials. They gave no lower interstitial, and one trap that was 0.04 eV lower. ", "definitions": "A solution energy is that of putting one guest atom in the crystal, in the lowest form found, and is positive where that costs energy. It's static unless it has the zero-point energies, of the guest and the gas alone. At a vacancy the guest may take the empty site or lie beside it, and the removed atom joins the host. A binding energy is that gained when an interstitial guest meets a vacancy that is already there. A solubility is the guests per host atom in equilibrium with 1 bar of each named gas, for an ideal gas and guests that don't meet. Above about −2 it only says how far the guest's activity must fall for the solution to be dilute, and any compound that the guest forms with the host would cap it. Values at a temperature count the guest's own harmonic vibrations and its equivalent places, but not the host's vibrations, expansion, melting or changes of phase, which can be worth a decade or two. A relaxation volume is the defect's swelling of the crystal at a fixed shape: the rise in the cell's pressure times its volume, over the bulk modulus for an even scaling of the perfect crystal. A free crystal's can differ much where the crystal is anisotropic or its atoms shift under pressure, and a small one even in sign. The strain energy is roughly what the even swelling would release, and hasn't been taken off.", "known_errors": "The main method was set against measurements of B, C, N or O in metals, few of which are the metals of chips: 4 heats of solution were off by 35% on average (0.32 eV, at worst 0.76, and 1 too high), and their changes between hosts by 29%, with the right sign in 3 of the 3 large ones; 3 heats of solution under −2 eV were off by 3% on average (0.18 eV, at worst 0.25, and 2 too high), and their changes between hosts by 15%, with the right sign in 2 of the 2 large ones; 3 solubilities were off by 1.6 decades on average (at worst 1.6, and 1 too high). That missed our marks for the heats of solution. Any other quantity here is unchecked. In tests, a still finer mesh moved solution and binding energies by up to 0.07 eV (6%) in eight cases, harder datasets at 600 eV by up to 0.04 eV (1%) in six, and a self-consistent density moved five solution energies by up to 0.03 eV (1%). Seventeen metals' vacancies were within 3% of a second program's. The fine mesh's own correction can be 0.6 eV (20 to 60%), so the other methods, which borrow it, aren't wholly independent. The cell's size wasn't tested. Relaxation volumes come from the coarse mesh, and were up to 12% off for five interstitials, and probably about 20% for copper's vacancy, though one doubtful test gave 50%.", "host": {"name": "β-Ta", "structure": "σ type (the β phase)", "space_group": "P4_2/mnm (136)", "r²SCAN lattice constants, Å": [10.221, 10.221, 5.308], "r²SCAN bulk modulus, under a uniform stretch with no relaxation, GPa": 206, "supercell": "120 sites, about 14 Å or more from their images"}, "forms": {"as an interstitial": {"solution energy, eV": {"from O₂ gas": {"static": {"r²SCAN": -3.85, "r²SCAN+rVV10": -3.95, "PBEsol": -3.7, "RPBE": -3.09}, "with zero-point energies": {"r²SCAN": -3.8, "r²SCAN+rVV10": -3.91, "PBEsol": -3.65, "RPBE": -3.04}}, "from H₂O, leaving H₂": {"static": {"r²SCAN": -1.36, "r²SCAN+rVV10": -1.46, "PBEsol": -1.06, "RPBE": -0.72}, "with zero-point energies": {"r²SCAN": -1.57, "r²SCAN+rVV10": -1.67, "PBEsol": -1.26, "RPBE": -0.92}}}, "agreement": "r²SCAN, r²SCAN+rVV10, PBEsol and RPBE put the static solution energy from O₂ gas from -3.95 to -3.09 eV, a spread of 22% of r²SCAN's value.", "log₁₀ of the solubility in this form": {"under O₂": {"100 °C": {"r²SCAN": 46.5, "r²SCAN+rVV10": 48.0, "PBEsol": 44.5, "RPBE": 36.2}, "400 °C": {"r²SCAN": 23.5, "r²SCAN+rVV10": 24.3, "PBEsol": 22.4, "RPBE": 17.8}, "800 °C": {"r²SCAN": 12.9, "r²SCAN+rVV10": 13.4, "PBEsol": 12.2, "RPBE": 9.3}}, "under H₂O and H₂": {"100 °C": {"r²SCAN": 18.2, "r²SCAN+rVV10": 19.7, "PBEsol": 14.1, "RPBE": 9.5}, "400 °C": {"r²SCAN": 9.0, "r²SCAN+rVV10": 9.8, "PBEsol": 6.7, "RPBE": 4.1}, "800 °C": {"r²SCAN": 4.9, "r²SCAN+rVV10": 5.3, "PBEsol": 3.4, "RPBE": 1.8}}}, "r²SCAN's lowest form": {"form": "The guest lies 1.85 Å from the nearest site, which is one of Ta.", "guest's nearest atoms' distances, Å": {"Ta": [2.05, 2.07, 2.08, 2.16, 2.16]}, "guest's Bader charge, e": -1.38, "guest's Bader volume, Å³": 8.7, "quanta of the guest's vibrations, meV": [58, 64, 67], "relaxation volume, Å³": 7.5, "strain energy of the fixed cell, eV": 0.02, "atoms around the guest (x y z from it, Å)": "Ta -1.00 1.79 0.03; Ta -0.46 -1.35 -1.51; Ta 1.39 -0.29 1.53; Ta -1.48 -0.91 1.28; Ta 1.56 0.81 -1.25; Ta 2.23 -2.01 -1.41; Ta -1.01 1.73 -2.67; Ta 0.61 -2.95 1.43; Ta -0.96 1.73 2.70"}}, "at a vacancy": {"site": "Ta has 5 kinds of site, and its lowest vacancy found is on the Wyckoff site 8i with or without the guest.", "lone vacancy's formation energy, eV": {"r²SCAN": 3.2, "r²SCAN+rVV10": 3.3, "PBEsol": 3.07, "RPBE": 2.98}, "solution energy, with the making of the vacancy, eV": {"from O₂ gas": {"static": {"r²SCAN": -1.26, "r²SCAN+rVV10": -1.28, "PBEsol": -1.23, "RPBE": -0.76}, "with zero-point energies": {"r²SCAN": -1.24, "r²SCAN+rVV10": -1.26, "PBEsol": -1.21, "RPBE": -0.74}}, "from H₂O, leaving H₂": {"static": {"r²SCAN": 1.23, "r²SCAN+rVV10": 1.21, "PBEsol": 1.41, "RPBE": 1.61}, "with zero-point energies": {"r²SCAN": 0.99, "r²SCAN+rVV10": 0.97, "PBEsol": 1.18, "RPBE": 1.39}}}, "binding energy, eV": {"static": {"r²SCAN": 0.61, "r²SCAN+rVV10": 0.62, "PBEsol": 0.6, "RPBE": 0.65}, "with zero-point energies": {"r²SCAN": 0.64, "r²SCAN+rVV10": 0.65, "PBEsol": 0.63, "RPBE": 0.67}}, "agreement": "r²SCAN, r²SCAN+rVV10, PBEsol and RPBE put the static binding energy from 0.60 to 0.65 eV, a spread of 8% of r²SCAN's value.", "log₁₀ of the vacancies per host atom that would trap half of the guests": {"100 °C": {"r²SCAN": -9.0, "r²SCAN+rVV10": -9.2, "PBEsol": -8.9, "RPBE": -9.5}, "400 °C": {"r²SCAN": -5.3, "r²SCAN+rVV10": -5.4, "PBEsol": -5.2, "RPBE": -5.6}, "800 °C": {"r²SCAN": -3.6, "r²SCAN+rVV10": -3.6, "PBEsol": -3.5, "RPBE": -3.7}}, "log₁₀ of the solubility in this form, with vacancies in equilibrium": {"under O₂": {"100 °C": {"r²SCAN": 12.1, "r²SCAN+rVV10": 12.4, "PBEsol": 11.6, "RPBE": 5.2}, "400 °C": {"r²SCAN": 4.6, "r²SCAN+rVV10": 4.7, "PBEsol": 4.3, "RPBE": 0.8}, "800 °C": {"r²SCAN": 1.2, "r²SCAN+rVV10": 1.3, "PBEsol": 1.0, "RPBE": -1.2}}, "under H₂O and H₂": {"100 °C": {"r²SCAN": -16.2, "r²SCAN+rVV10": -15.9, "PBEsol": -18.7, "RPBE": -21.5}, "400 °C": {"r²SCAN": -9.9, "r²SCAN+rVV10": -9.8, "PBEsol": -11.3, "RPBE": -12.9}, "800 °C": {"r²SCAN": -6.9, "r²SCAN+rVV10": -6.8, "PBEsol": -7.8, "RPBE": -8.7}}}, "in r²SCAN": {"form": "The guest lies 1.53 Å from the nearest site, which is one of Ta. Site with no atom of its own within 0.7 Å: Ta (1.5 Å from the guest).", "guest's nearest atoms' distances, Å": {"Ta": [2.06, 2.11, 2.18, 2.18]}, "guest's Bader charge, e": -1.32, "guest's Bader volume, Å³": 10.8, "quanta of the guest's vibrations, meV": [40, 44, 55], "relaxation volume, Å³": -5.1, "strain energy of the fixed cell, eV": 0.01, "atoms around the guest (x y z from it, Å)": "Ta -0.86 -1.03 -1.57; Ta 2.11 -0.01 -0.03; Ta 0.20 -1.74 1.30; Ta -0.13 1.75 -1.31; Ta -2.41 -1.14 1.31; Ta 2.24 -0.10 2.62; Ta -3.18 1.37 0.01; Ta 2.17 -0.16 -2.71; Ta 1.55 2.83 1.33"}}}, "run_times": ["a perfect crystal, relaxed in r²SCAN in VASP, 3 runs (1 to 30 atoms): 60 to 4,807 s each on 32 vCPUs (AMD EPYC).", "a perfect crystal, relaxed in PBEsol in VASP, 2 runs (1 to 30 atoms): 65 to 2,966 s each on 32 vCPUs (AMD EPYC, Intel Xeon).", "a perfect crystal, relaxed in RPBE in VASP, 2 runs (1 to 30 atoms): 53 to 4,966 s each on 32 vCPUs (AMD EPYC, Intel Xeon).", "a perfect crystal, relaxed in r²SCAN+rVV10 in VASP, 2 runs (1 to 30 atoms): 73 to 3,848 s each on 32 vCPUs (AMD EPYC).", "a reference gas, relaxed in r²SCAN in VASP, with its vibrations, 3 runs (2 to 3 atoms): 197 to 478 s each on 16 vCPUs (AMD EPYC).", "a reference gas, relaxed in PBEsol in VASP, with its vibrations, 3 runs (2 to 3 atoms): 195 to 297 s each on 16 vCPUs (AMD EPYC, Intel Xeon).", "a reference gas, relaxed in RPBE in VASP, with its vibrations, 3 runs (2 to 3 atoms): 90 to 297 s each on 16 vCPUs (AMD EPYC, Intel Xeon).", "a reference gas, relaxed in r²SCAN+rVV10 in VASP, with its vibrations, 3 runs (2 to 3 atoms): 550 to 1,077 s each on 16 vCPUs (AMD EPYC).", "single points in r²SCAN and r²SCAN+rVV10 in VASP, with Bader charges by critic2, and r²SCAN's levels on the fine mesh, 10 runs (119 to 121 atoms): 7,061 to 16,848 s each on 32 vCPUs (AMD EPYC, Intel Xeon).", "a PBEsol single point in VASP, on the coarse mesh, 10 runs (119 to 121 atoms): 1,255 to 2,344 s each on 16 vCPUs (AMD EPYC, Intel Xeon).", "a RPBE single point in VASP, on the coarse mesh, 10 runs (119 to 121 atoms): 1,374 to 2,533 s each on 16 vCPUs (AMD EPYC, Intel Xeon).", "a search for forms and paths with the learned potential PET-OMat-S 1.0, which only proposes structures (121 atoms): 734 s on 8 vCPUs (AMD EPYC).", "a search for forms and paths with the learned potential PET-MAD-S 1.6, which only proposes structures (121 atoms): 1,123 s on 8 vCPUs (AMD EPYC).", "the choice of the next runs, with any further paths from the learned potential PET-OMat-S 1.0, 9 runs: 2 to 7 s each on 4 vCPUs (AMD EPYC, Intel Xeon).", "a r²SCAN single point in VASP, to screen a proposed structure, 70 runs (119 to 121 atoms): 1,066 to 3,201 s each on 16 vCPUs (AMD EPYC, Intel Xeon).", "a r²SCAN relaxation in VASP, with the guest's force constants, 3 runs (120 to 121 atoms): 5,028 to 6,468 s each on 32 vCPUs (AMD EPYC).", "a r²SCAN search for a saddle in VASP, with the guest's force constants and a descent to its ends, 9 runs (121 atoms): 3,314 to 24,080 s each on 32 vCPUs (AMD EPYC, Intel Xeon).", "a search for a saddle in VASP, with no result as it passed its time limit: 69,004 s on 32 vCPUs (AMD EPYC).", "PBEsol single points in VASP, with and without spin, 3 runs (120 to 121 atoms): 2,789 to 3,890 s each on 16 vCPUs (AMD EPYC, Intel Xeon).", "a search for single sites' forms with the learned potential PET-MAD-S 1.6, which only proposes structures (119 atoms): 1,420 s on 4 vCPUs (AMD EPYC).", "a search for single sites' forms with the learned potential PET-OMat-S 1.0, which only proposes structures (119 atoms): 773 s on 4 vCPUs (AMD EPYC).", "a r²SCAN relaxation in VASP, 4 runs (119 atoms): 1,493 to 4,038 s each on 32 vCPUs (AMD EPYC, Intel Xeon).", "a search for the guest's forms at a vacancy with the learned potential PET-OMat-S 1.0, which only proposes structures (120 atoms): 614 s on 8 vCPUs (Intel Xeon).", "a search for the guest's forms at a vacancy with the learned potential PET-MAD-S 1.6, which only proposes structures (120 atoms): 826 s on 8 vCPUs (Intel Xeon)."]}